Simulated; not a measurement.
{"series": "Single impacts of Ar at 50 eV on hydroxylated α-Al₂O₃(0001), with 15.3 bridging OH per nm², along the normal", "what_changes": "the aim", "about": "These values are gathered from the members' own records, and the series may have further members that aren't given here. A pair of members is compared in the methods that have both. The methods disagree on it if two put it in opposite orders, each by more than any stated margin, and it's otherwise too close to tell if one is within that margin. Signs are counted likewise. A percentage is null where the mean size is within the margin. Agreement between methods doesn't show that they're right.", "quantities": [{"quantity": "the share of its energy that the projectile takes away, in %", "methods_and_checks": ["Each value is from one trajectory of a neutral atom into a slab at rest, by Born–Oppenheimer dynamics in VASP in the functional that is named. It hasn't been checked against measurements. The periodic cells are small, which can change what leaves and the damage. Such cells were tested against much larger ones with Ar, on a learned potential. Where either cell lost an atom off its top, both lost as many in about 70%. The counts of broken bonds differed by 28% of their mean. Bonds are judged by distance."], "members": [{"member": "a point 0.1 Å from the highest Al atom", "note": "In r²SCAN: The Ar is reflected, and keeps 4.31 eV (8.6% of its energy). Nothing else leaves within 305 fs. No bond is left broken or new. Its own record lists a doubt.", "r²SCAN": 8.6}, {"member": "point 1 of an evenly scattered sequence", "note": "In r²SCAN: The Ar is reflected, and keeps 3.03 eV (6.1% of its energy). Nothing else leaves within 432 fs. Once relaxed, atoms of the slab that have moved by over 1 Å: 1 Al, 4 O and 8 H (the deepest began 0.9 Å beneath the host's top), of which 2 took a like atom's place (1 with no change of bonds, as when a group turns). The furthest move is 5.51 Å. Bonds between its remaining atoms that are broken: 8 Al–O and 2 O–H. New ones: 2 O–H and 1 Al–O (0.99 to 1.78 Å). Still in the cell, but no longer within a bond's length of the slab: H₂O. Its own record lists a doubt.", "r²SCAN": 6.1}]}, {"quantity": "the projectile's greatest depth beneath the host's highest atom, in Å", "methods_and_checks": ["Each value is from one trajectory of a neutral atom into a slab at rest, by Born–Oppenheimer dynamics in VASP in the functional that is named. It hasn't been checked against measurements."], "members": [{"member": "a point 0.1 Å from the highest Al atom", "note": "Its own record lists a doubt.", "r²SCAN": -0.07}, {"member": "point 1 of an evenly scattered sequence", "note": "Its own record lists a doubt.", "r²SCAN": 1.66}]}, {"quantity": "the greatest kinetic energy of any of the slab's atoms, in eV", "methods_and_checks": ["Each value is from one trajectory of a neutral atom into a slab at rest, by Born–Oppenheimer dynamics in VASP in the functional that is named. It hasn't been checked against measurements."], "members": [{"member": "a point 0.1 Å from the highest Al atom", "note": "Its own record lists a doubt.", "r²SCAN": 18.09}, {"member": "point 1 of an evenly scattered sequence", "note": "Its own record lists a doubt.", "r²SCAN": 9.78}]}, {"quantity": "the potential energy at the step with the greatest force on the projectile, in eV", "methods_and_checks": ["Single points in VASP on structures from one r²SCAN trajectory for each member, counted from the slab at rest and the projectile far away. All the methods share those structures, and what an impact leaves is partly chance, so their agreement doesn't make a jump between members a trend. No such energy has been checked against a measurement."], "members": [{"member": "a point 0.1 Å from the highest Al atom", "note": "Its own record lists a doubt.", "r²SCAN": 26.13, "r²SCAN+rVV10": 25.92, "PBEsol": 25.13, "RPBE": 27.06}, {"member": "point 1 of an evenly scattered sequence", "note": "Its own record lists a doubt.", "r²SCAN": 12.49, "r²SCAN+rVV10": 12.29, "PBEsol": 11.72, "RPBE": 13.12, "HSE06": 12.52}], "agreement": {"margin": 0.2, "all methods": {"on_each_member's_sign": {"agree": 2, "disagree": 0}, "on_each_pair's_order": {"agree": 1, "disagree": 0}}, "r²SCAN+rVV10 against r²SCAN": {"on_each_member's_sign": {"agree": 2, "disagree": 0}, "on_each_pair's_order": {"agree": 1, "disagree": 0}, "mean_difference": -0.205, "mean_absolute_difference_as_percent_of_the_mean_size": 1.1, "mean_absolute_difference_in_changes_between_members_as_percent_of_their_mean_size": 0.1}, "PBEsol against r²SCAN": {"on_each_member's_sign": {"agree": 2, "disagree": 0}, "on_each_pair's_order": {"agree": 1, "disagree": 0}, "mean_difference": -0.885, "mean_absolute_difference_as_percent_of_the_mean_size": 4.6, "mean_absolute_difference_in_changes_between_members_as_percent_of_their_mean_size": 1.7}, "RPBE against r²SCAN": {"on_each_member's_sign": {"agree": 2, "disagree": 0}, "on_each_pair's_order": {"agree": 1, "disagree": 0}, "mean_difference": 0.78, "mean_absolute_difference_as_percent_of_the_mean_size": 4.0, "mean_absolute_difference_in_changes_between_members_as_percent_of_their_mean_size": 2.2}}}]}